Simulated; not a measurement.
{"property": "the segregation of a surface solute to a step, and its effect on the step's energy", "crystal": "hcp Ru", "terrace": "(0001)", "step": "the A step (close-packed, with a square microfacet)", "guest": "Mn", "series": ["Solutes at the A step (close-packed, with a square microfacet) on Ru(0001), by the guest", "Mn as a solute at steps, by the surface and its step"], "method": "Plane-wave PAW DFT in VASP 6.6.1, in r²SCAN+rVV10, PBEsol and RPBE, with the datasets Mn_pv and Ru (made for PBE), a cutoff of 400 eV and 0.3 eV of first-order Methfessel–Paxton smearing, from which the energies are extrapolated to none. In rVV10, b is 11.95. PBEsol relaxed the atoms, keeping their symmetry, until no force passed 0.019 eV/Å, with rough real-space projectors and 5 k-points in the whole zone. Each method's energy is a single point on that structure, stretched to the method's own bulk lattice, on 9 k-points in PBEsol and as dense a mesh in the others. The guest began with 8 μB (shared over all its dataset's valence electrons) in every run, with collinear spins, from a density without spin. The guest's moment is that within its PAW sphere. There is no spin–orbit, zero-point or thermal term. No reconstruction was tried, though some real faces and edges have one. The slab is a (01-19) vicinal face of 138 atoms, about 5 layers thick with its lowest 69 atoms held, whose terraces are 10.5 Å wide on average, between A and B steps in turn. It has one guest in each 8.1 Å along the steps. All sites share that cell and k-mesh, and the single points have a dipole correction.", "definitions": "The guest took the place of one Ru atom in the top layer: in the terrace's middle, in the step's edge, or in its foot, which is the lower terrace's first bare row. It was also added against the step, where the next row would begin, and in each sort of hollow in the terrace's middle. Those slabs have one more Ru atom, which is counted at the bulk metal's energy, as if it came from a kink. Deeper sites, kinks and pairs of guests weren't tried, and any of them may lie lower. The binding is the lowest energy in the terrace's middle less the lowest at the step, so a positive one means that the guest gathers at steps. The ratio of occupancies is the Boltzmann factor of that alone, for dilute guests in equilibrium. The change in the step's energy is for moving one guest from the terraces to each 8.1 Å of step. Distances are PBEsol's, with the edge and the terrace's plane taken at the unrelaxed sites, and neighbours' coordinates are along the step, across it towards the lower terrace, and up from the terrace. A change in the work function is from the clean slab's, is converged only to about 0.04 eV, and is left out where a run's density hadn't settled enough for that.", "known_errors": "This method missed our check against 30 observations of whether a guest gathers at steps, which asked it to beat always guessing steps. The sign of r²SCAN+rVV10's binding was right in 27 of the 29 that it was run on, and PBEsol's and RPBE's in 28 of 30, exactly as many as by that guess. Every wrong sign was that of a binding within about 0.06 eV of zero, and r²SCAN+rVV10's for Fe in Pt compared unlike magnetic states. The test is weak: only two of the observed guests stay on terraces, several were seen as rows and not as single atoms, and it doesn't test the binding's size. Those counts are for our usual k-mesh. On a denser one, r²SCAN+rVV10's binding of S on Cu(100) goes from just under zero to 0.02 eV, which makes that sign wrong too. The cell's size is the largest numerical error that we found. In PBEsol tests of guests on Cu, Mo and Ru, terraces about 1.5 times as wide moved the binding by 0.01 to 0.12 eV, which is 5 to 40% of those over 0.1 eV. From five to seven layers, that of Cu in Mo ranged from 0.30 to 0.35 eV. From five to eight, that of In in Cu fell from 0.13 to 0.09 eV, though on a denser k-mesh only from 0.11 to 0.10. Denser meshes moved four guests' bindings by at most 0.02 eV (17%), but that of S on a thinner slab of Cu(100) from 0.03 to 0.06 eV. For 40 guests on Cu and Ag that we chose for their sensitivity to the mesh, one 1.4 times as dense each way as our usual one moved the bindings by a median of 0.03 eV and by at most 0.05 eV, and those over 0.1 eV by 4 to 30%. On Al, a mesh 1.7 times as dense each way as our usual one moved them by up to 0.05 eV, which took that of Ag from 0.25 to 0.20 eV (20%). Relaxing in each method moved those of In and O on Cu, which have no spin, by under 0.01 eV (5%). In r²SCAN+rVV10 it lowered that of Mo in Cu, whose moment differs between methods, by 0.03 eV (19%). Randomly moved starts found no lower site in four cases.", "binding_to_the_step_eV": {"r²SCAN+rVV10": 0.31, "PBEsol": 0.24, "RPBE": 0.21}, "agreement": "The methods agree on its sign, and their range is 39% of their mean.", "energies_relative_to_that_in_the_terrace_eV": {"in the edge": {"r²SCAN+rVV10": -0.31, "PBEsol": -0.24, "RPBE": -0.21}, "in the foot": {"r²SCAN+rVV10": 0.2, "PBEsol": 0.1, "RPBE": 0.11}, "added against the step": {"r²SCAN+rVV10": -0.31, "PBEsol": -0.18, "RPBE": -0.18}, "added on the terrace": {"r²SCAN+rVV10": 0.66, "PBEsol": 0.86, "RPBE": 0.68}}, "lowest_at_the_step": {"r²SCAN+rVV10": "added against the step, or in the edge, within 0.05 eV", "PBEsol": "in the edge", "RPBE": "in the edge, or added against the step, within 0.05 eV"}, "check_of_the_k_mesh": "On the relaxations' mesh, which is about 1.5 times as coarse each way, PBEsol's binding changes by +3 meV (1%), and its energies relative to the terrace by up to 19 meV. The values' own mesh usually errs by much less.", "log10_of_the_ratio_of_the_best_step_site's_occupancy_to_the_best_terrace_site's": {"25 °C": {"r²SCAN+rVV10": 5.2, "PBEsol": 4.0, "RPBE": 3.6}, "200 °C": {"r²SCAN+rVV10": 3.3, "PBEsol": 2.5, "RPBE": 2.2}, "400 °C": {"r²SCAN+rVV10": 2.3, "PBEsol": 1.8, "RPBE": 1.6}}, "change_in_the_step's_energy_at_this_coverage_meV_per_ang": {"r²SCAN+rVV10": -38, "PBEsol": -30, "RPBE": -26}, "clean_A_and_B_steps_mean_energy_from_thicker_slabs_meV_per_ang": {"r²SCAN+rVV10": 229, "PBEsol": 230, "RPBE": 187}, "second_start_of_the_spin": "Where the guest kept a moment in r²SCAN+rVV10, that method began again from PBEsol's magnetic state, and the lower end counts. The two ends agreed within 0.01 eV.", "sites": [{"site": 1, "place": "in the terrace", "nearest_atoms": "3 Ru beneath the surface at 2.58 to 2.59 Å and 6 Ru of the terrace at 2.71 to 2.72 Å", "above_the_terrace's_plane_ang": -0.04, "energy_relative_to_that_in_the_terrace_eV": {"r²SCAN+rVV10": 0.0, "PBEsol": 0.0, "RPBE": 0.0}, "change_in_the_work_function_eV": {"PBEsol": -0.01}, "moment_muB": {"r²SCAN+rVV10": 3.8, "PBEsol": 3.1, "RPBE": 3.4}, "neighbours_from_the_guest_ang": ["Ru 0.00 -1.54 -2.06", "Ru 1.34 0.77 -2.08", "Ru -1.34 0.77 -2.08", "Ru 1.36 -2.35 -0.02", "Ru -1.36 -2.35 -0.02", "Ru 1.35 2.36 -0.06", "Ru 2.72 -0.01 -0.03", "Ru -2.72 -0.01 -0.03", "Ru -1.35 2.36 -0.06"]}, {"site": 2, "place": "in the edge", "nearest_atoms": "2 Ru beneath the surface at 2.53 Å, 1 Ru of the foot at 2.61 Å, 2 Ru of the terrace at 2.67 Å and 2 Ru of the edge at 2.70 Å", "beyond_the_edge_ang": -0.06, "above_the_edge_ang": -0.11, "energy_relative_to_that_in_the_terrace_eV": {"r²SCAN+rVV10": -0.31, "PBEsol": -0.24, "RPBE": -0.21}, "change_in_the_work_function_eV": {"PBEsol": -0.02}, "moment_muB": {"r²SCAN+rVV10": 3.9, "PBEsol": 3.3, "RPBE": 3.6}, "neighbours_from_the_guest_ang": ["Ru -1.33 -0.71 -2.03", "Ru 1.33 -0.71 -2.03", "Ru 0.00 1.65 -2.02", "Ru -1.36 -2.29 0.03", "Ru 1.36 -2.29 0.03", "Ru 2.70 -0.07 0.00", "Ru -2.70 -0.07 0.00"]}, {"site": 3, "place": "in the foot", "nearest_atoms": "1 Ru of the edge at 2.60 Å, 5 Ru beneath the surface at 2.62 to 2.68 Å, 2 Ru of the foot at 2.68 Å and 2 Ru of the terrace at 2.71 Å", "beyond_the_edge_ang": 1.55, "above_the_edge_ang": -2.1, "energy_relative_to_that_in_the_terrace_eV": {"r²SCAN+rVV10": 0.2, "PBEsol": 0.1, "RPBE": 0.11}, "change_in_the_work_function_eV": {"PBEsol": -0.01}, "moment_muB": {"r²SCAN+rVV10": 3.6, "PBEsol": 2.7, "RPBE": 3.1}, "neighbours_from_the_guest_ang": ["Ru 0.00 -1.67 1.99", "Ru 1.33 0.77 -2.12", "Ru -1.33 0.77 -2.12", "Ru 0.00 -1.53 -2.14", "Ru 2.68 0.04 -0.01", "Ru -2.68 0.04 -0.01", "Ru -1.34 -2.32 -0.02", "Ru 1.34 -2.32 -0.02", "Ru 1.36 2.34 -0.08", "Ru -1.36 2.34 -0.08"]}, {"site": 4, "place": "added against the step", "nearest_atoms": "2 Ru of the foot at 2.46 Å, 1 Ru of the terrace at 2.63 Å and 2 Ru of the edge at 2.65 Å", "beyond_the_edge_ang": 2.19, "above_the_edge_ang": -0.17, "energy_relative_to_that_in_the_terrace_eV": {"r²SCAN+rVV10": -0.31, "PBEsol": -0.18, "RPBE": -0.18}, "change_in_the_work_function_eV": {"PBEsol": -0.08}, "moment_muB": {"r²SCAN+rVV10": 3.9, "PBEsol": 3.5, "RPBE": 3.6}, "neighbours_from_the_guest_ang": ["Ru -1.38 -0.62 -1.94", "Ru 1.38 -0.62 -1.94", "Ru 0.00 1.73 -1.98", "Ru 1.33 -2.28 0.07", "Ru -1.33 -2.28 0.07"]}, {"site": 5, "place": "added on the terrace, in an hcp hollow", "nearest_atoms": "3 Ru of the terrace at 2.46 Å", "above_the_terrace's_plane_ang": 1.83, "energy_relative_to_that_in_the_terrace_eV": {"r²SCAN+rVV10": 0.66, "PBEsol": 0.86, "RPBE": 0.68}, "change_in_the_work_function_eV": {"PBEsol": -0.26}, "moment_muB": {"r²SCAN+rVV10": 4.1, "PBEsol": 3.7, "RPBE": 3.8}, "neighbours_from_the_guest_ang": ["Ru 0.00 -1.61 -1.86", "Ru 1.39 0.80 -1.88", "Ru -1.39 0.80 -1.88"]}, {"site": 6, "place": "added on the terrace, in an fcc hollow", "nearest_atoms": "3 Ru of the terrace at 2.51 to 2.52 Å", "above_the_terrace's_plane_ang": 1.91, "energy_above_this_place's_lowest_in_the_relaxations_eV": {"PBEsol": 0.16}, "moment_muB": {"PBEsol": 3.9}}], "clean_slab_in_PBEsol": {"work_function_eV": 4.86, "atom_of_the_terrace": {"neighbours_within_3.1_ang": 9, "filled_d_states'_centre_relative_to_the_Fermi_level_eV": -2.71}, "atom_of_the_foot": {"neighbours_within_3.1_ang": 10, "filled_d_states'_centre_relative_to_the_Fermi_level_eV": -2.84}, "atom_of_the_edge": {"neighbours_within_3.1_ang": 7, "filled_d_states'_centre_relative_to_the_Fermi_level_eV": -2.55}}, "bulk_lattices_ang": {"r²SCAN+rVV10": {"a": 2.701, "c": 4.253}, "PBEsol": {"a": 2.687, "c": 4.235}, "RPBE": {"a": 2.728, "c": 4.299}}, "doubts": ["Some of these results are doubtful; see the notes after them."], "failures": ["There is no result for a second start of the guest's spin in r²SCAN+rVV10. Its self-consistent calculation in r²SCAN+rVV10 didn't converge."], "notes_on_the_results": {"doubts": ["The single points leave forces of up to 0.93 eV/Å in r²SCAN+rVV10 and 0.37 eV/Å in RPBE, so relaxing further in those methods would change the energy more than usual.", "In r²SCAN+rVV10 the sum of the sizes of the host's moments differs by 2.1 μB between these places, so their energies may be of unlike magnetic states.", "In r²SCAN+rVV10 the host itself takes up moments whose sizes add up to as much as 5 μB, so that method's values are for a magnetised slab."]}, "run_times": ["r²SCAN+rVV10 fit of a bulk lattice, in VASP (2 atoms): 517 s on 16 vCPUs (AMD EPYC).", "PBEsol fit of a bulk lattice, in VASP (2 atoms): 189 s on 16 vCPUs (AMD EPYC).", "RPBE fit of a bulk lattice, in VASP (2 atoms): 158 s on 16 vCPUs (AMD EPYC).", "PBEsol relaxation of a slab, in VASP, 10 runs (46 to 139 atoms): 730 to 8,461 s each on 32 vCPUs (AMD EPYC, Intel Xeon).", "PBEsol single point of a slab, in VASP, 10 runs (138 to 139 atoms): 2,370 to 5,599 s each on 32 vCPUs (AMD EPYC, Intel Xeon).", "r²SCAN+rVV10 single point of a slab, in VASP, 15 runs (138 to 139 atoms): 8,513 to 18,209 s each on 32 vCPUs (AMD EPYC).", "RPBE single point of a slab, in VASP, 8 runs (138 to 139 atoms): 3,466 to 7,118 s each on 32 vCPUs (AMD EPYC).", "single point of a slab in VASP, with no result: 32,558 s on 32 vCPUs (AMD EPYC)."]}